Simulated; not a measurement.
{"formula": "PuTa4O11", "space_group": "P6_322", "property": "orbital make-up of the electronic states", "method": {"name": "r²SCAN+U (U = 1 eV on Pu), with Löwdin's projections of the states", "program": "dft", "known_error": "We haven't tested it with a U on an f shell, and without a U another choice of orbitals often changes a share by 10 to 60% of itself, and typically moves a centre by 0.1 eV, or by 0.3 for an early metal's d and 0.7 for a metal's p."}, "notes": ["The DFT code projects the states on free atoms' orbitals, made orthogonal by Löwdin's method, and our own script averages over energy, so counts and shares are approximate.", "A shell's centre is the mean energy of the middle 80% of its filled states, over all its element's atoms, and its marks are the means around their 10% and 90% points. Its count includes its share of the bonds, so a formally empty shell has one too.", "What a shell has below the lowest energy that is counted, as in the 2s bands of N, O and F, is left out, so its count can be short.", "Energies are from the Fermi level, and states are counted down to −12 eV. A shell may have gaps between its marks, so its centre is a mean and needn't be a level. Weight in a distant band can pull a mark far out, and the centre too.", "The U lowers the filled states of the shell that it acts on and raises the empty ones, so these figures depend on its size.", "In reality the 5f states of Pu are much changed by spin–orbit coupling and by correlation, which are left out, so their figures are only a rough guide.", "Densities of states are of both spins, and are converged to about 5%, except beside narrow peaks and in dips. Those at the Fermi level are averaged over about 0.1 eV, so beside a steep edge they take in its tail.", "The rest of the states lies in shells that aren't named, such as most elements' outer s, or in no orbital, as between the atoms. Most metals' empty p shells aren't projected on, so their neighbours' counts and shares take in part of that weight.", "The d shell of Pu is wide enough to take in part of the neighbours' states, so its weight in the filled states and at the Fermi level can be too high.", "These states are calculated without spin–orbit coupling, which would split Ta 5d.", "The remaining notes are on the crystal's structure and ground state.", "r²SCAN+U can choose the wrong magnetic order, or give one to a crystal that really has none."], "caution": "The crystal's structure or ground state is in some doubt; see the notes after the results.", "values": {"filled_shells": {"Pu 6d": {"electrons_per_atom": 1.0, "centre_eV": -6.94, "lower_mark_eV": -9.0, "upper_mark_eV": -4.8}, "Pu 5f": {"electrons_per_atom": 5.4, "centre_eV": -1.9, "lower_mark_eV": -3.5, "upper_mark_eV": -1.3}, "Ta 5d": {"electrons_per_atom": 2.4, "centre_eV": -7.61, "lower_mark_eV": -9.4, "upper_mark_eV": -3.5}, "O 2p": {"electrons_per_atom": 4.9, "centre_eV": -6.51, "lower_mark_eV": -9.0, "upper_mark_eV": -4.7}}, "states_at_the_fermi_level_per_eV_per_atom": 0.27, "mean_states_per_eV_per_atom_in_ranges_from_the_fermi_level": {"−1.5 to 0 eV": 0.098, "−0.3 to 0 eV": 0.21, "0 to 0.3 eV": 0.49, "0 to 1.5 eV": 0.59}, "shares_at_the_fermi_level_percent": {"Ta 5d": 59, "Pu 5f": 29, "O 2p": 7, "Pu 6d": 2, "the rest": 2}, "states_at_the_fermi_level_per_eV_per_atom_of_its_element": {"Pu 6d": 0.076, "Pu 5f": 1.29, "Ta 5d": 0.65, "O 2p": 0.029}}, "structure": {"cell": {"a": 6.251, "c": 12.36}, "sites": [["Pu", "2c", "1/3", "2/3", 0.25], ["Ta", "2d", "1/3", "2/3", 0.75], ["Ta", "6g", 0.6443, 0, 0], ["O", "4f", "1/3", "2/3", 0.0356], ["O", "6g", 0.2449, 0, 0], ["O", "12i", 0.0543, 0.4318, 0.6564]], "relaxed_in": "r²SCAN+U (U = 1 eV on Pu)", "starting_structure": "a guess, made by putting other elements into another crystal's structure, and relaxing or resizing it with learned potentials"}, "ground_state": {"method": "r²SCAN+U", "program": "dft", "energy_above_hull_meV_per_atom": 9, "magnetic_order": "ferromagnetic"}, "notes_on_the_results": {"notes": ["Within 1.5 eV of the Fermi level the density of states, per eV and atom and averaged over about 0.1 eV, is highest (0.83) at +0.80 eV. Unaveraged, it is under 0.002, as in a gap or a very light band, from about −1.38 to −0.28 eV.", "The remaining notes are on the crystal's structure and ground state.", "The ground state's moments on plutonium are the spins alone, without the orbital moments that spin–orbit coupling brings. The real moments on plutonium, and their order, may be quite different, or they may vanish.", "An order of the f orbitals strains the crystal by up to 0.5% and shifts atoms by up to 0.04 Å, which is averaged out in the structure that is given.", "The electrons with a U may settle in several states, and this is the lowest that a search found in this cell.", "The ground state's Fermi level lies about 0.2 eV above a gap of about 1.1 eV, with 2 electrons between them for every 32 atoms.", "The crystal comes out as a metal with its U, which suits insulators: a U favours moments, and an order of charges or orbitals that would open a gap can be missed."]}, "run_times": {"this_property": ["r²SCAN+U single point with density of states (32 atoms, 147 k-points, 864-point k-mesh for the density of states, spin-polarised): 12 min on 16 vCPUs (Intel Xeon)."]}}